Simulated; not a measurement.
{"material": "Pnnm PtO₂(110) on P2₁/c Ag₂SiS₃(001)", "family": "junctions of semiconductors and insulators", "design": {"substrate": "Ag2SiS3", "film": "PtO2", "fit": 1}, "method": "One abrupt interface between two stoichiometric slabs in vacuum, at 0 K, with the film strained to the substrate. Indices are on the axes of each space group's standard setting. Each crystal was relaxed beforehand in r²SCAN+rVV10 in VASP. The learned potential PET-MAD ranked its faces and endings, and with D3 chose the arrangement, and but for magnetic metals and some other magnets set the film's thinning and inner displacements and each slab's far face, which DFT holds as they are. r²SCAN+rVV10 in our DFT code (PAW, 480 eV, dipole correction) relaxed up to 6 Å on each side of the interface, and the same atoms of each slab alone, for up to three pairs of endings. The values are those of the pair with the highest work of separation less the cost of its two cuts, which is the potential's less what the bare slabs gain in DFT. Band edges are those of the unstrained bulk crystals in HSE06, plus any spin–orbit shift from r²SCAN in VASP, lined up by the atoms' potentials in each slab's middle, and followed to the interface along any field there.", "check_against_measurements": {"summary": "The valence offsets were compared with published measurements on 103 pairs, whatever face was measured, and the conduction offsets on 40, many of them derived from measured gaps. They were 0.91 and 0.93 eV off (root mean square). Half of the valence offsets were within 0.38 eV, but 19 missed by over 1 eV, and the worst by 3.9 eV. Sorted afterwards, those with a face that is said to be made neutral by a partly filled plane, or with a warning of a field, did no better than predicting no change, and those with a gap of over 6 eV were about 1.2 eV off. The work and the dipole are unchecked. About a fifth of the library was added after this comparison: most of its magnets, ordered alloys and semimetals, every crystal of over 24 atoms, and those with Pr, Nd or a noble gas.", "properties": {"valence offset": {"bar": "missed, with a mean error in a change of 0.92 eV, against a bar of 0.35 and 1.76 for predicting no change", "least_change_taken_as_resolved": "0.95 eV"}, "conduction offset": {"bar": "missed, with a mean error in a change of 0.70 eV, against a bar of 0.35 and 1.42 for predicting no change", "least_change_taken_as_resolved": "0.95 eV"}}}, "warnings": ["Nothing tests how far the two crystals would react in time, or whether this interface could be grown. Other faces, endings or oxygen contents can give very different values."], "caution": "Some of these results are doubtful; see the notes after them.", "substrate": {"formula": "Ag2SiS3", "space_group": "P2_1/c", "lattice_lengths_A": [6.587, 6.612, 13.043], "face": "(001)", "cells_in_the_ending": 1, "outer_planes_before_relaxing": "Ag, S₂ at 1.2 Å, Ag at 1.7 Å, Si₂S at 2.8 Å (the cut goes through a plane of Ag₂, and leaves it partly filled, with Ag)", "on_the_relaxed_bare_face": "each element's outermost atom lies at a depth of 0.0 Å for Ag, 0.1 Å for S and 2.0 Å for Si", "hse06_gap_eV": 2.51, "r2scan_rvv10_gap_without_spin_orbit_coupling_eV": 1.82, "spin_orbit_coupling_included": true, "bare_ionisation_energy_eV": 6.12, "bare_electron_affinity_eV": 3.62}, "film": {"formula": "PtO2", "space_group": "Pnnm", "lattice_lengths_A": [4.501, 4.525, 3.154], "face": "(110)", "cells_in_the_ending": 1, "outer_planes_before_relaxing": "O, O at 0.9 Å, Pt₂ at 1.2 Å, O at 1.5 Å", "on_the_relaxed_bare_face": "each element's outermost atom lies at a depth of 0.0 Å for O and 1.2 Å for Pt", "note": "The lattice lengths are the unstrained crystal's, and the bare levels the strained film's.", "hse06_gap_eV": 2.11, "r2scan_rvv10_gap_without_spin_orbit_coupling_eV": 0.87, "spin_orbit_coupling_included": true, "bare_ionisation_energy_eV": 8.0, "bare_electron_affinity_eV": 5.89}, "fit": "2 cells of PtO₂(110) on 1 of Ag₂SiS₃(001), with [001] along [100], in 43.6 Å² and 132 atoms; the film is strained by +4.4% and +3.6% in the plane and −1.6% along its normal", "values": {"valence_offset_eV": -0.49, "conduction_offset_eV": -0.88, "work_of_separation_J_per_m2": 0.94, "shortest_distance_across_A": 2.21, "interface_dipole_eV": 1.39, "alignment": "staggered (type II), with the lower conduction edge in PtO₂ and the higher valence edge in Ag₂SiS₃"}, "standard_errors": {}, "definitions": {"valence_offset_eV": "The film's valence edge less the substrate's.", "conduction_offset_eV": "The film's conduction edge less the substrate's.", "work_of_separation_J_per_m2": "The energy to part the interface into two relaxed slabs, with the film still strained.", "shortest_distance_across_A": "The shortest distance between an atom of the substrate and one of the film.", "interface_dipole_eV": "How far joining raises the film's levels against the substrate's, from where a common vacuum level puts them."}, "search": ["the learned potential PET-MAD, with D3's dispersion, relaxed 32 placings of 2 pairs of endings, and has a work of separation of 0.90 J/m² for this one", "Ag₂SiS₃ ends, before relaxing and in one cell of its face, in Ag, S₂ at 1.2 Å, Ag at 1.7 Å, Si₂S at 2.8 Å (the cut goes through a plane of Ag₂, and leaves it partly filled, with Ag)", "PtO₂ ends, before relaxing and in one cell of its face, in O, O at 0.9 Å, Pt₂ at 1.2 Å, O at 1.5 Å"], "other_endings": ["in the same DFT with Ag₂SiS₃ ending in Ag, S₂ at 1.1 Å, Ag at 1.6 Å, Si₂S at 2.8 Å (the cut goes through a plane of Ag₂, and leaves it partly filled, with Ag), which ranks 0.16 J/m² behind: valence offset −0.29 eV, conduction offset −0.68 eV, dipole +1.58 eV and work of separation 0.78 J/m², with a bare ionisation energy of 6.14 eV for Ag₂SiS₃ and O–Ag nearest across (its joined cell's furthest atom, of S, moved 1.22 Å; less sure, for next to no gap in the joined cell, states deep in a bare slab's gap and a rearranged joined cell)"], "bonding": "shortest distance across 2.21 Å (O–Ag, the film's atom first); contacts within 1.17 times their covalent radii and 0.7 Å of both atoms' shortest: O–Ag 4.6 per nm² at 2.21–2.43 Å, Pt–S 2.3 per nm² at 2.43 Å, Pt–Ag 4.6 per nm² at 2.78–3.07 Å", "structure": {"cell_A": [[6.587, 0.0, 0.0], [0.0, 6.612, 0.0], [0.0, 0.0, 57.6]], "symbols": "Ag S S Ag S Si Si S Ag S S Ag Ag S S Ag S Si Si S Ag S S Ag Ag S S Ag S Si Si S Ag S S Ag Ag S S Ag S Si Si S Ag S S Ag O O Pt Pt O O O O Pt Pt O O O O Pt Pt O O O O Pt Pt O O O O Pt Pt O O O O Pt Pt O O O O Pt Pt O O O O Pt Pt O O O O Pt Pt O O O O Pt Pt O O O O Pt Pt O O O O Pt Pt O O O O Pt Pt O O O O Pt Pt O O", "substrate_atoms": 48, "positions_from_the_learned_potential_A": [[1.05, 6.54, 6.92], [6.02, 1.67, 7.0], [2.57, 4.67, 7.14], [0.33, 3.82, 7.93], [3.08, 1.17, 8.7], [5.25, 1.03, 8.84], [3.2, 5.61, 8.91], [5.35, 5.49, 9.15], [1.73, 2.57, 10.29], [5.89, 2.0, 10.59], [2.25, 4.99, 10.68], [4.2, 3.53, 11.78], [0.81, 0.22, 11.81], [2.74, 1.68, 12.91], [5.68, 5.32, 12.96], [3.27, 5.88, 13.44], [6.18, 2.18, 14.4], [1.76, 2.28, 14.66], [6.29, 4.33, 14.7], [1.87, 4.44, 14.96], [4.78, 0.73, 15.92], [2.37, 1.29, 16.4], [5.31, 4.94, 16.45], [0.66, 6.39, 17.54], [3.86, 3.08, 17.58], [5.79, 1.63, 18.67], [2.14, 4.6, 18.72], [6.32, 4.04, 19.2], [2.65, 1.13, 20.16], [4.81, 1.03, 20.42], [2.76, 5.59, 20.46], [4.92, 5.48, 20.72], [1.24, 2.57, 21.68], [5.42, 2.01, 22.16], [1.77, 4.98, 22.21], [3.71, 3.53, 23.31], [0.32, 0.22, 23.34], [2.26, 1.59, 24.14], [5.4, 5.24, 24.7], [3.39, 6.28, 25.49], [5.74, 2.2, 26.04], [1.32, 1.98, 25.98], [6.15, 4.28, 26.44], [1.7, 4.1, 26.35], [4.43, 1.04, 27.88], [1.94, 0.58, 27.36], [5.37, 5.24, 28.21], [3.17, 4.04, 28.35], [2.54, 2.16, 50.68], [4.18, 4.28, 49.75], [2.53, 5.52, 49.52], [4.18, 2.22, 49.53], [4.18, 0.15, 49.62], [2.54, 2.33, 48.32], [2.54, 5.17, 47.56], [4.18, 0.86, 46.56], [2.54, 2.11, 46.37], [4.18, 5.42, 46.37], [4.19, 3.35, 46.19], [2.54, 5.66, 45.2], [2.54, 1.85, 44.4], [4.18, 4.16, 43.46], [2.54, 5.41, 43.23], [4.19, 2.11, 43.23], [4.19, 0.05, 43.02], [2.54, 2.37, 42.06], [2.54, 5.18, 41.26], [4.18, 0.88, 40.32], [2.54, 2.13, 40.09], [4.19, 5.43, 40.09], [4.19, 3.38, 39.88], [2.54, 5.69, 38.92], [2.54, 1.89, 38.12], [4.18, 4.2, 37.17], [2.54, 5.45, 36.95], [4.19, 2.14, 36.95], [4.19, 0.09, 36.74], [2.54, 2.4, 35.78], [2.54, 5.21, 34.98], [4.19, 0.89, 33.99], [2.53, 2.13, 33.82], [4.19, 5.44, 33.81], [4.18, 3.38, 33.64], [2.53, 5.69, 32.65], [2.51, 1.85, 31.89], [4.17, 4.11, 30.8], [2.5, 5.37, 30.65], [4.18, 2.06, 30.74], [4.15, 0.0, 30.42], [2.57, 2.22, 29.52], [5.83, 2.16, 50.68], [0.89, 4.28, 49.75], [5.83, 5.52, 49.52], [0.89, 2.22, 49.53], [0.89, 0.15, 49.62], [5.83, 2.33, 48.32], [5.83, 5.17, 47.56], [0.89, 0.86, 46.56], [5.83, 2.11, 46.37], [0.89, 5.42, 46.37], [0.89, 3.35, 46.19], [5.83, 5.66, 45.2], [5.83, 1.85, 44.4], [0.89, 4.16, 43.46], [5.83, 5.41, 43.23], [0.89, 2.11, 43.23], [0.89, 0.05, 43.02], [5.83, 2.37, 42.06], [5.83, 5.18, 41.26], [0.89, 0.88, 40.32], [5.83, 2.13, 40.09], [0.89, 5.43, 40.09], [0.89, 3.38, 39.88], [5.83, 5.69, 38.92], [5.83, 1.89, 38.12], [0.89, 4.2, 37.17], [5.83, 5.45, 36.95], [0.89, 2.14, 36.95], [0.89, 0.09, 36.74], [5.83, 2.4, 35.78], [5.83, 5.21, 34.98], [0.89, 0.89, 34.01], [5.83, 2.13, 33.82], [0.89, 5.44, 33.81], [0.89, 3.38, 33.61], [5.84, 5.64, 32.59], [5.84, 1.82, 31.89], [0.88, 4.11, 30.56], [5.82, 5.34, 30.6], [0.87, 2.05, 30.67], [0.88, 6.6, 30.36], [5.78, 2.16, 29.5]], "relaxed_positions_A": [[1.05, 6.54, 6.92], [6.02, 1.67, 7.0], [2.57, 4.67, 7.14], [0.33, 3.82, 7.93], [3.08, 1.17, 8.7], [5.25, 1.03, 8.84], [3.2, 5.61, 8.91], [5.35, 5.49, 9.15], [1.73, 2.57, 10.29], [5.89, 2.0, 10.59], [2.25, 4.99, 10.68], [4.2, 3.53, 11.78], [0.81, 0.22, 11.81], [2.74, 1.68, 12.91], [5.68, 5.32, 12.96], [3.27, 5.88, 13.44], [6.18, 2.18, 14.4], [1.76, 2.28, 14.66], [6.29, 4.33, 14.7], [1.87, 4.44, 14.96], [4.78, 0.73, 15.92], [2.37, 1.29, 16.4], [5.31, 4.94, 16.45], [0.66, 6.39, 17.54], [3.86, 3.08, 17.58], [5.79, 1.63, 18.67], [2.14, 4.6, 18.72], [6.32, 4.04, 19.2], [2.65, 1.13, 20.16], [4.81, 1.03, 20.42], [2.76, 5.59, 20.46], [4.92, 5.48, 20.72], [1.24, 2.57, 21.68], [5.42, 2.01, 22.16], [1.77, 4.98, 22.21], [3.71, 3.53, 23.31], [0.32, 0.22, 23.34], [2.26, 1.59, 24.17], [5.38, 5.27, 24.7], [3.32, 6.24, 25.5], [5.69, 2.23, 26.01], [1.28, 1.98, 25.99], [6.11, 4.31, 26.43], [1.67, 4.1, 26.36], [4.38, 1.08, 27.83], [1.87, 0.57, 27.38], [5.33, 5.27, 28.22], [3.18, 4.04, 28.35], [2.56, 2.11, 50.67], [4.21, 4.23, 49.73], [2.56, 5.47, 49.51], [4.21, 2.17, 49.51], [4.21, 0.1, 49.61], [2.56, 2.28, 48.31], [2.56, 5.13, 47.55], [4.21, 0.81, 46.54], [2.56, 2.06, 46.36], [4.21, 5.37, 46.36], [4.21, 3.3, 46.18], [2.56, 5.61, 45.19], [2.56, 1.81, 44.39], [4.21, 4.12, 43.44], [2.56, 5.37, 43.22], [4.21, 2.06, 43.22], [4.21, 0.01, 43.01], [2.56, 2.32, 42.05], [2.56, 5.13, 41.25], [4.21, 0.83, 40.3], [2.56, 2.08, 40.08], [4.21, 5.39, 40.08], [4.21, 3.33, 39.87], [2.56, 5.65, 38.91], [2.56, 1.84, 38.11], [4.21, 4.15, 37.16], [2.56, 5.4, 36.94], [4.21, 2.1, 36.94], [4.21, 0.04, 36.73], [2.56, 2.36, 35.77], [2.56, 5.17, 34.97], [4.21, 0.86, 34.02], [2.55, 2.1, 33.81], [4.22, 5.41, 33.8], [4.21, 3.34, 33.6], [2.56, 5.72, 32.66], [2.53, 1.82, 31.86], [4.19, 4.11, 30.92], [2.52, 5.36, 30.71], [4.2, 2.07, 30.73], [4.16, -0.0, 30.44], [2.58, 2.27, 29.52], [5.86, 2.11, 50.67], [0.91, 4.23, 49.73], [5.85, 5.47, 49.51], [0.91, 2.17, 49.51], [0.91, 0.1, 49.61], [5.86, 2.28, 48.31], [5.86, 5.13, 47.55], [0.92, 0.81, 46.54], [5.86, 2.06, 46.36], [0.92, 5.37, 46.36], [0.92, 3.3, 46.18], [5.86, 5.61, 45.19], [5.86, 1.81, 44.39], [0.92, 4.12, 43.44], [5.86, 5.37, 43.22], [0.92, 2.06, 43.22], [0.92, 0.01, 43.01], [5.86, 2.32, 42.05], [5.86, 5.13, 41.25], [0.92, 0.83, 40.3], [5.86, 2.08, 40.08], [0.92, 5.39, 40.08], [0.92, 3.33, 39.87], [5.86, 5.65, 38.91], [5.86, 1.84, 38.11], [0.92, 4.15, 37.16], [5.86, 5.4, 36.94], [0.92, 2.1, 36.94], [0.92, 0.04, 36.73], [5.86, 2.36, 35.77], [5.86, 5.17, 34.97], [0.91, 0.86, 34.03], [5.86, 2.09, 33.81], [0.91, 5.42, 33.81], [0.91, 3.35, 33.57], [5.87, 5.65, 32.6], [5.86, 1.77, 31.86], [0.89, 4.1, 30.62], [5.82, 5.34, 30.6], [0.88, 2.05, 30.66], [0.91, 6.6, 30.37], [5.79, 2.18, 29.48]], "largest_force_eV_per_A": 0.017}, "notes_on_the_results": {"warnings": ["Ag₂SiS₃'s bare levels, and so the dipole, are those of its partly filled plane, and may be far from a real surface's. So may the line-up, where the crystals hardly bond.", "Alone, the slab of PtO₂ has states deep in its gap, as a face that isn't fully reconstructed does. Its bare levels, the dipole and the work may therefore be far from a real surface's, and so may the line-up where the crystals hardly bond.", "The joined cell has next to no gap in r²SCAN, so the offsets depend on how the states there are filled.", "The joined cell has rearranged, moving an atom of Ag in Ag₂SiS₃ by 1.2 Å, and another search could end elsewhere."]}, "run_times": ["structure search with the learned potential PET-MAD and D3 (132 atoms): 498 s on 16 vCPUs (AMD EPYC).", "r²SCAN+rVV10 potentials and edges of a bulk crystal in our DFT code, 2 runs (6 to 24 atoms): 5 to 13 s each on 16 vCPUs (AMD EPYC).", "HSE06 band edges of a bulk crystal in our DFT code (24 atoms): 30 s on 60 vCPUs (AMD EPYC).", "HSE06 band edges of a bulk crystal in our DFT code (6 atoms): 6 s on 16 vCPUs (AMD EPYC).", "r²SCAN+rVV10 relaxation of a slab in our DFT code, 5 runs (48 to 132 atoms): 60 to 763 s each on 16 vCPUs (Intel Xeon).", "r²SCAN+rVV10 single point of a slab in our DFT code, 5 runs (48 to 132 atoms): 26 to 213 s each on 16 vCPUs (AMD EPYC, Intel Xeon)."]}